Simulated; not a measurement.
{"series": "In clusters on Al(111)", "what_changes": "the number of atoms", "about": "These values are gathered from the members' own records, and the series may have further members that aren't given here. A pair of members is compared in the methods that have both. The methods disagree on it if two put it in opposite orders, each by more than any stated margin, and it's otherwise too close to tell if one is within that margin. Signs are counted likewise. A percentage is null where the mean size is within the margin. Agreement between methods doesn't show that they're right.", "quantities": [{"quantity": "binding of the last atom, against a lone adatom, in eV", "methods_and_checks": ["Slab DFT in our DFT code, on the lowest flat and heaped clusters that a search with learned potentials and DFT found. Each semilocal method relaxed those, and any hybrid's or VASP's values are single points. A positive binding is a gain. One that breaks or much stretches a bond of the slab counts as reacted, and is used only where no other was found, or where most clusters react. A cluster is heaped if an atom sits on top of others, or stands over 1.2 Å above one and clearly further from the slab, so an upright one counts. Any other is called flat, and can be tilted, puckered or even three-dimensional. Either may be a saddle. This method missed our own marks against measurements. In r²SCAN+rVV10, dimers' binding on metals had a median error of 47% (0.09 eV; always guessing the measured median gives 34%), too strong in 6 of 14, with the right sign in 10 of 11 changes over 0.1 eV. Lone atoms' binding, nearly all on metals, had a median error of 26% (0.53 eV; always guessing the measured median gives 15%), too strong in 21 of 26, with the right sign in 48 of 62 changes over 0.1 eV. Whether the flat cluster of six is the lower gave the observed wetting in 50 of 59 pairs, and wrongly said 'wets' in 9 and 'does not wet' in 0, while guessing that metals alone are wetted gets 50. No nitride, silica or passivated face was among these. The search can miss a form's lowest cluster, and the slab, its mesh or a sheet's cell can be too small. A search of twice the effort from another seed, on 25 random pairs whose surface mostly stays intact, ended over 0.1 eV lower for 8 of 129 structures and as much higher for 1 (by at most 1.2 eV, or 11% of that one's binding against free atoms). It found 6 forms that the first hadn't, and missed 3. With a denser mesh (and a metal one layer thicker) or a wider sheet, the binding per atom of 12 clusters of four against free atoms moved by at most 0.09 eV (2%). Heaped less flat moved by at most 0.11 eV (10% of its mean size), but for one case whose new search missed the lowest heap, by 2.0 eV."], "members": [{"member": "2 atoms", "r²SCAN+rVV10": 0.2, "RPBE": 0.1, "PBEsol": 0.2}, {"member": "3 atoms", "r²SCAN+rVV10": 0.31, "RPBE": 0.17, "PBEsol": 0.31}, {"member": "4 atoms", "note": "Its own record lists doubts.", "r²SCAN+rVV10": 0.36, "RPBE": 0.19, "PBEsol": 0.34}, {"member": "5 atoms", "note": "Its own record lists doubts.", "r²SCAN+rVV10": 0.28, "RPBE": 0.15, "PBEsol": 0.3}, {"member": "6 atoms", "note": "Its own record lists doubts.", "r²SCAN+rVV10": 0.44, "RPBE": 0.18, "PBEsol": 0.34}], "agreement": {"margin": 0.05, "all methods": {"on_each_member's_sign": {"agree": 5, "disagree": 0}, "on_each_pair's_order": {"agree": 3, "disagree": 0, "too_close_to_tell": 7}}, "RPBE against r²SCAN+rVV10": {"on_each_member's_sign": {"agree": 5, "disagree": 0}, "on_each_pair's_order": {"agree": 3, "disagree": 0, "too_close_to_tell": 7}, "mean_difference": -0.16, "mean_absolute_difference_as_percent_of_the_mean_size": 50.3, "mean_absolute_difference_in_changes_between_members_as_percent_of_their_mean_size": 64.3}, "PBEsol against r²SCAN+rVV10": {"on_each_member's_sign": {"agree": 5, "disagree": 0}, "on_each_pair's_order": {"agree": 4, "disagree": 0, "too_close_to_tell": 6}, "mean_difference": -0.02, "mean_absolute_difference_as_percent_of_the_mean_size": 8.8, "mean_absolute_difference_in_changes_between_members_as_percent_of_their_mean_size": 46.4}}}, {"quantity": "heaped less flat, for the whole cluster (positive if flat is lower), in eV", "methods_and_checks": ["Slab DFT in our DFT code, on the lowest flat and heaped clusters that a search with learned potentials and DFT found. Each semilocal method relaxed those, and any hybrid's or VASP's values are single points. A positive binding is a gain. One that breaks or much stretches a bond of the slab counts as reacted, and is used only where no other was found, or where most clusters react. A cluster is heaped if an atom sits on top of others, or stands over 1.2 Å above one and clearly further from the slab, so an upright one counts. Any other is called flat, and can be tilted, puckered or even three-dimensional. Either may be a saddle. This method missed our own marks against measurements. In r²SCAN+rVV10, dimers' binding on metals had a median error of 47% (0.09 eV; always guessing the measured median gives 34%), too strong in 6 of 14, with the right sign in 10 of 11 changes over 0.1 eV. Lone atoms' binding, nearly all on metals, had a median error of 26% (0.53 eV; always guessing the measured median gives 15%), too strong in 21 of 26, with the right sign in 48 of 62 changes over 0.1 eV. Whether the flat cluster of six is the lower gave the observed wetting in 50 of 59 pairs, and wrongly said 'wets' in 9 and 'does not wet' in 0, while guessing that metals alone are wetted gets 50. No nitride, silica or passivated face was among these. The search can miss a form's lowest cluster, and the slab, its mesh or a sheet's cell can be too small. A search of twice the effort from another seed, on 25 random pairs whose surface mostly stays intact, ended over 0.1 eV lower for 8 of 129 structures and as much higher for 1 (by at most 1.2 eV, or 11% of that one's binding against free atoms). It found 6 forms that the first hadn't, and missed 3. With a denser mesh (and a metal one layer thicker) or a wider sheet, the binding per atom of 12 clusters of four against free atoms moved by at most 0.09 eV (2%). Heaped less flat moved by at most 0.11 eV (10% of its mean size), but for one case whose new search missed the lowest heap, by 2.0 eV."], "members": [{"member": "3 atoms", "r²SCAN+rVV10": 0.81, "RPBE": 0.63, "PBEsol": 0.84}, {"member": "4 atoms", "note": "Its own record lists doubts.", "r²SCAN+rVV10": 0.52, "RPBE": 0.41, "PBEsol": 0.53}, {"member": "5 atoms", "note": "Its own record lists doubts.", "r²SCAN+rVV10": 0.42, "RPBE": 0.36, "PBEsol": 0.43}, {"member": "6 atoms", "note": "Its own record lists doubts.", "r²SCAN+rVV10": 0.57}], "agreement": {"margin": 0.05, "all methods": {"on_each_member's_sign": {"agree": 3, "disagree": 0}, "on_each_pair's_order": {"agree": 2, "disagree": 0, "too_close_to_tell": 1}}, "RPBE against r²SCAN+rVV10": {"on_each_member's_sign": {"agree": 3, "disagree": 0}, "on_each_pair's_order": {"agree": 2, "disagree": 0, "too_close_to_tell": 1}, "mean_difference": -0.117, "mean_absolute_difference_as_percent_of_the_mean_size": 20.0, "mean_absolute_difference_in_changes_between_members_as_percent_of_their_mean_size": 30.8}, "PBEsol against r²SCAN+rVV10": {"on_each_member's_sign": {"agree": 3, "disagree": 0}, "on_each_pair's_order": {"agree": 3, "disagree": 0}, "mean_difference": 0.0167, "mean_absolute_difference_as_percent_of_the_mean_size": 2.9, "mean_absolute_difference_in_changes_between_members_as_percent_of_their_mean_size": 5.1}}}]}